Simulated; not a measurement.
{"material": "R-3 La₄Ti₃O₁₂(01-12) on I-42d CaGeN₂(101)", "family": "junctions of semiconductors and insulators", "design": {"substrate": "CaGeN2", "film": "La4Ti3O12", "fit": 1}, "method": "One abrupt interface between two stoichiometric slabs in vacuum, at 0 K, with the film strained to the substrate. Indices are on the axes of each space group's standard setting. Each crystal was relaxed beforehand in r²SCAN+rVV10 in VASP. The learned potential PET-MAD ranked its faces and endings, and with D3 chose the arrangement, and but for magnetic metals and some other magnets set the film's thinning and inner displacements and each slab's far face, which DFT holds as they are. r²SCAN+rVV10 in our DFT code (PAW, 480 eV, dipole correction) relaxed up to 6 Å on each side of the interface, and the same atoms of each slab alone, for up to three pairs of endings. The values are those of the pair with the highest work of separation less the cost of its two cuts, which is the potential's less what the bare slabs gain in DFT. Band edges are those of the unstrained bulk crystals in HSE06, plus any spin–orbit shift from r²SCAN in VASP, lined up by the atoms' potentials in each slab's middle, and followed to the interface along any field there.", "check_against_measurements": {"summary": "The valence offsets were compared with published measurements on 103 pairs, whatever face was measured, and the conduction offsets on 40, many of them derived from measured gaps. They were 0.91 and 0.93 eV off (root mean square). Half of the valence offsets were within 0.38 eV, but 19 missed by over 1 eV, and the worst by 3.9 eV. Sorted afterwards, those with a face that is said to be made neutral by a partly filled plane, or with a warning of a field, did no better than predicting no change, and those with a gap of over 6 eV were about 1.2 eV off. The work and the dipole are unchecked. About a fifth of the library was added after this comparison: most of its magnets, ordered alloys and semimetals, every crystal of over 24 atoms, and those with Pr, Nd or a noble gas.", "properties": {"valence offset": {"bar": "missed, with a mean error in a change of 0.92 eV, against a bar of 0.35 and 1.76 for predicting no change", "least_change_taken_as_resolved": "0.95 eV"}, "conduction offset": {"bar": "missed, with a mean error in a change of 0.70 eV, against a bar of 0.35 and 1.42 for predicting no change", "least_change_taken_as_resolved": "0.95 eV"}}}, "known_limit": "Our DFT code often warns that a k-mesh, which is shifted off Γ, lacks the crystal's symmetry. For 107 bulk crystals with that warning, the HSE06 gaps were within 0.1 eV of VASP's. Its effect on the slabs is untested.", "warnings": ["Nothing tests how far the two crystals would react in time, or whether this interface could be grown. Other faces, endings or oxygen contents can give very different values."], "caution": "Some of these results are doubtful; see the notes after them.", "substrate": {"formula": "CaGeN2", "space_group": "I-42d", "lattice_lengths_A": [5.435, 5.435, 7.067], "face": "(101)", "cells_in_the_ending": 2, "outer_planes_before_relaxing": "N, Ca₂ at 0.5 Å, Ge₂N₂ at 1.5 Å, N₂ at 2.2 Å", "on_the_relaxed_bare_face": "each element's outermost atom lies at a depth of 0.0 Å for N, 0.2 Å for Ca and 1.6 Å for Ge", "hse06_gap_eV": 4.01, "r2scan_rvv10_gap_without_spin_orbit_coupling_eV": 3.28, "spin_orbit_coupling_included": true, "bare_ionisation_energy_eV": 4.14, "bare_electron_affinity_eV": 0.13}, "film": {"formula": "La4Ti3O12", "space_group": "R-3", "lattice_lengths_A": [5.55, 5.55, 26.082], "face": "(01-12)", "cells_in_the_ending": 1, "outer_planes_before_relaxing": "LaO, LaO at 0.6 Å, O₂ at 0.9 Å, TiO at 1.3 Å", "on_the_relaxed_bare_face": "each element's outermost atom lies at a depth of 0.0 Å for O, 0.1 Å for La and 1.1 Å for Ti", "note": "The lattice lengths are the unstrained crystal's, and the bare levels the strained film's.", "hse06_gap_eV": 4.5, "r2scan_rvv10_gap_without_spin_orbit_coupling_eV": 3.38, "spin_orbit_coupling_included": true, "bare_ionisation_energy_eV": 5.29, "bare_electron_affinity_eV": 0.79}, "fit": "1 cell of La₄Ti₃O₁₂(01-12) on 2 of CaGeN₂(101), with [2-1-10] along [010], in 48.5 Å² and 156 atoms; the film is strained by −2.1% and −3.8% in the plane and +2.9% along its normal", "values": {"valence_offset_eV": -1.48, "conduction_offset_eV": -0.99, "work_of_separation_J_per_m2": 2.39, "shortest_distance_across_A": 2.07, "interface_dipole_eV": -0.32, "alignment": "staggered (type II), with the lower conduction edge in La₄Ti₃O₁₂ and the higher valence edge in CaGeN₂"}, "standard_errors": {}, "definitions": {"valence_offset_eV": "The film's valence edge less the substrate's.", "conduction_offset_eV": "The film's conduction edge less the substrate's.", "work_of_separation_J_per_m2": "The energy to part the interface into two relaxed slabs, with the film still strained.", "shortest_distance_across_A": "The shortest distance between an atom of the substrate and one of the film.", "interface_dipole_eV": "How far joining raises the film's levels against the substrate's, from where a common vacuum level puts them."}, "search": ["the learned potential PET-MAD, with D3's dispersion, relaxed 64 placings of 2 pairs of endings, and has a work of separation of 2.44 J/m² for this one", "CaGeN₂(101) is made neutral by a partly filled outer plane, and ends, before relaxing and in 2 cells of its face, in N, Ca₂ at 0.5 Å, Ge₂N₂ at 1.5 Å, N₂ at 2.2 Å", "La₄Ti₃O₁₂ ends, before relaxing and in one cell of its face, in LaO, LaO at 0.6 Å, O₂ at 0.9 Å, TiO at 1.3 Å"], "other_endings": ["in the same DFT with CaGeN₂ ending in Ca, N at 0.5 Å, Ca at 1.1 Å, Ge₂N₂ at 2.1 Å, which ranks 0.11 J/m² behind: valence offset −1.48 eV, conduction offset −1.00 eV, dipole −0.34 eV and work of separation 2.39 J/m², with a bare ionisation energy of 4.14 eV for CaGeN₂ and Ti–N nearest across (its joined cell's furthest atom, of Ca, moved 2.56 Å; less sure, for states deep in a bare slab's gap, a rearranged joined cell and a rearranged bare slab)"], "bonding": "shortest distance across 2.07 Å (Ti–N, the film's atom first); contacts within 1.17 times their covalent radii and 0.7 Å of both atoms' shortest: Ti–N 2.1 per nm² at 2.07 Å, O–Ca 12.4 per nm² at 2.27–2.49 Å, La–N 4.1 per nm² at 2.43–2.48 Å", "structure": {"cell_A": [[2.829, 4.641, 0.0], [-7.612, 4.641, 0.0], [0.0, 0.0, 53.76]], "symbols": "N Ca Ca N N Ge Ge N N Ge Ge N N Ca Ca N N Ca Ca N N Ge Ge N N Ge Ge N N Ca Ca N N Ca Ca N N Ge Ge N N Ge Ge N N Ca Ca N N Ca Ca N N Ge Ge N N Ge Ge N N Ca Ca N N Ca Ca N N Ge Ge N N Ge Ge N N Ca Ca N La O O La O O Ti O O Ti O O Ti O O La O O La La O O La O O Ti O O Ti O O Ti O O La O O La La O O La O O Ti O O Ti O O Ti O O La O O La La O O La O O Ti O O Ti O O Ti O O La O O La", "substrate_atoms": 80, "positions_from_the_learned_potential_A": [[-3.81, 7.66, 6.92], [-1.7, 7.03, 7.07], [-5.71, 6.6, 7.42], [-4.57, 4.3, 8.37], [0.77, 4.03, 8.38], [-0.97, 3.92, 8.78], [-3.56, 8.45, 8.53], [-1.9, 5.43, 8.97], [-7.09, 5.37, 9.23], [-3.71, 5.38, 9.57], [1.55, 5.36, 9.52], [-1.77, 2.53, 9.58], [-4.04, 7.18, 9.85], [-1.13, 7.01, 10.53], [1.33, 2.42, 10.66], [-4.17, 4.63, 11.22], [0.83, 4.77, 11.16], [-1.38, 3.97, 11.77], [-6.46, 3.98, 11.71], [-2.12, 6.07, 12.6], [0.27, 1.43, 12.6], [-1.52, 0.92, 12.8], [-3.91, 5.56, 12.8], [-2.34, 2.51, 13.33], [-4.73, 7.15, 13.33], [-4.13, 2.52, 13.87], [1.09, 2.52, 13.87], [0.72, 4.33, 14.07], [-4.5, 4.33, 14.07], [-1.52, 4.11, 14.95], [-6.74, 4.11, 14.95], [-1.89, 6.43, 15.49], [0.5, 1.79, 15.49], [-1.73, 1.06, 16.03], [-4.13, 5.7, 16.03], [-2.56, 3.15, 16.91], [-4.95, 7.79, 16.91], [0.88, 2.65, 17.1], [-4.35, 2.65, 17.1], [0.05, 4.24, 17.64], [-5.17, 4.24, 17.64], [-1.73, 4.24, 18.18], [-6.96, 4.24, 18.18], [0.28, 1.42, 18.38], [-2.11, 6.06, 18.38], [-1.95, 1.19, 19.26], [-4.35, 5.83, 19.26], [-2.33, 3.51, 19.8], [-4.72, 8.16, 19.8], [0.66, 2.78, 20.34], [-4.56, 2.78, 20.34], [-0.17, 4.87, 21.22], [-5.39, 4.87, 21.22], [-7.17, 4.37, 21.41], [-1.95, 4.37, 21.41], [-0.38, 1.32, 21.95], [-2.78, 5.96, 21.95], [-2.17, 1.32, 22.49], [-4.56, 5.97, 22.49], [-4.94, 7.78, 22.69], [-2.55, 3.14, 22.69], [0.46, 2.85, 23.49], [-4.8, 2.98, 23.58], [0.2, 5.15, 24.12], [-5.3, 5.29, 24.06], [-4.57, 9.1, 24.76], [-2.14, 4.56, 24.75], [-0.64, 1.98, 25.61], [-3.14, 6.59, 25.48], [-4.87, 6.01, 25.71], [-2.43, 1.49, 25.68], [-5.62, 7.63, 26.32], [-3.37, 3.01, 25.9], [0.25, 3.22, 26.51], [-2.17, 7.58, 26.71], [-5.55, 4.75, 26.87], [-0.22, 4.89, 26.96], [-4.52, 8.63, 28.21], [-3.98, 4.92, 28.74], [-2.27, 7.08, 28.46], [-6.2, 6.03, 46.71], [-4.99, 8.79, 46.84], [-1.83, 4.86, 46.69], [0.42, 5.23, 46.32], [-0.51, 2.45, 46.23], [-3.38, 2.62, 45.9], [-3.26, 4.44, 45.76], [-3.9, 6.4, 45.9], [-5.37, 4.28, 45.41], [-4.28, 8.09, 45.19], [1.6, 2.67, 44.71], [0.02, 0.61, 44.35], [-0.36, 2.59, 44.37], [-0.28, 4.46, 44.21], [-3.04, 4.68, 43.95], [-1.56, 6.6, 43.81], [-1.96, 2.17, 43.55], [-3.88, 7.64, 43.23], [-5.18, 5.55, 43.11], [1.57, 4.65, 42.42], [0.29, 2.58, 42.3], [-4.48, 3.41, 41.91], [-2.07, 3.67, 41.67], [-0.59, 5.58, 41.58], [-3.33, 5.77, 41.35], [-3.27, 7.61, 41.13], [-6.44, 4.97, 41.11], [-5.22, 7.44, 40.61], [0.62, 2.05, 40.44], [-1.15, 1.31, 40.28], [0.07, 3.77, 39.77], [-0.28, 5.77, 39.75], [-3.04, 2.97, 39.53], [-2.96, 7.79, 39.3], [-4.3, 5.07, 39.21], [-1.87, 5.33, 38.92], [0.88, 1.55, 38.54], [-5.11, 8.72, 38.47], [-1.22, 3.17, 37.76], [0.4, 5.7, 37.7], [-4.46, 6.56, 37.32], [-2.02, 6.82, 37.04], [-3.37, 4.1, 36.94], [-6.11, 4.28, 36.71], [-6.05, 6.12, 36.49], [1.22, 3.48, 36.47], [-0.39, 1.31, 35.97], [0.67, 5.2, 35.8], [-1.1, 4.46, 35.64], [-2.71, 2.28, 35.13], [-3.06, 4.28, 35.11], [-2.99, 6.12, 34.89], [-5.74, 6.3, 34.66], [-4.24, 8.22, 34.53], [-4.67, 3.85, 34.29], [1.01, 4.71, 33.93], [-0.28, 2.61, 33.9], [-1.19, 6.34, 33.13], [-2.39, 4.2, 33.1], [-7.18, 5.11, 32.56], [-4.73, 5.31, 32.38], [-3.29, 7.23, 32.28], [1.59, 2.83, 32.16], [1.6, 4.67, 31.89], [-1.51, 2.0, 31.91], [-0.32, 4.5, 31.46], [-2.08, 3.7, 31.16], [-3.84, 2.98, 30.98], [-2.64, 5.38, 30.57], [-2.99, 7.38, 30.36], [-5.87, 4.6, 30.12], [1.81, 4.81, 29.97], [0.58, 2.1, 30.22], [-4.69, 6.94, 29.71], [-1.51, 3.12, 29.41], [-0.36, 5.81, 29.27]], "relaxed_positions_A": [[-3.81, 7.66, 6.92], [-1.7, 7.03, 7.07], [-5.71, 6.6, 7.42], [-4.57, 4.3, 8.37], [0.77, 4.03, 8.38], [-0.97, 3.92, 8.78], [-3.56, 8.45, 8.53], [-1.9, 5.43, 8.97], [-7.09, 5.37, 9.23], [-3.71, 5.38, 9.57], [1.55, 5.36, 9.52], [-1.77, 2.53, 9.58], [-4.04, 7.18, 9.85], [-1.13, 7.01, 10.53], [1.33, 2.42, 10.66], [-4.17, 4.63, 11.22], [0.83, 4.77, 11.16], [-1.38, 3.97, 11.77], [-6.46, 3.98, 11.71], [-2.12, 6.07, 12.6], [0.27, 1.43, 12.6], [-1.52, 0.92, 12.8], [-3.91, 5.56, 12.8], [-2.34, 2.51, 13.33], [-4.73, 7.15, 13.33], [-4.13, 2.52, 13.87], [1.09, 2.52, 13.87], [0.72, 4.33, 14.07], [-4.5, 4.33, 14.07], [-1.52, 4.11, 14.95], [-6.74, 4.11, 14.95], [-1.89, 6.43, 15.49], [0.5, 1.79, 15.49], [-1.73, 1.06, 16.03], [-4.13, 5.7, 16.03], [-2.56, 3.15, 16.91], [-4.95, 7.79, 16.91], [0.88, 2.65, 17.1], [-4.35, 2.65, 17.1], [0.05, 4.24, 17.64], [-5.17, 4.24, 17.64], [-1.73, 4.24, 18.18], [-6.96, 4.24, 18.18], [0.28, 1.42, 18.38], [-2.11, 6.06, 18.38], [-1.95, 1.19, 19.26], [-4.35, 5.83, 19.26], [-2.33, 3.51, 19.8], [-4.72, 8.16, 19.8], [0.66, 2.78, 20.34], [-4.56, 2.78, 20.34], [-0.17, 4.87, 21.22], [-5.39, 4.87, 21.22], [-7.17, 4.37, 21.41], [-1.95, 4.37, 21.41], [-0.38, 1.32, 21.95], [-2.78, 5.96, 21.95], [-2.17, 1.32, 22.49], [-4.56, 5.97, 22.49], [-4.94, 7.78, 22.69], [-2.55, 3.14, 22.69], [0.46, 2.86, 23.47], [-4.8, 2.97, 23.58], [0.2, 5.15, 24.12], [-5.3, 5.29, 24.06], [-4.57, 9.11, 24.75], [-2.14, 4.55, 24.74], [-0.63, 1.99, 25.59], [-3.13, 6.59, 25.47], [-4.87, 6.01, 25.71], [-2.42, 1.5, 25.68], [-5.61, 7.64, 26.31], [-3.37, 3.03, 25.9], [0.26, 3.24, 26.49], [-2.17, 7.58, 26.7], [-5.55, 4.75, 26.87], [-0.19, 4.9, 26.97], [-4.52, 8.63, 28.21], [-3.99, 4.91, 28.74], [-2.28, 7.08, 28.47], [-6.21, 6.03, 46.73], [-5.0, 8.8, 46.86], [-1.84, 4.87, 46.71], [0.41, 5.23, 46.34], [-0.52, 2.46, 46.25], [-3.39, 2.63, 45.92], [-3.27, 4.45, 45.78], [-3.91, 6.41, 45.92], [-5.38, 4.29, 45.43], [-4.29, 8.09, 45.21], [1.59, 2.68, 44.73], [0.01, 0.62, 44.37], [-0.37, 2.6, 44.39], [-0.29, 4.47, 44.23], [-3.05, 4.68, 43.97], [-1.57, 6.6, 43.83], [-1.97, 2.18, 43.57], [-3.89, 7.65, 43.25], [-5.19, 5.56, 43.13], [1.56, 4.66, 42.44], [0.28, 2.58, 42.32], [-4.49, 3.42, 41.93], [-2.08, 3.68, 41.69], [-0.6, 5.59, 41.6], [-3.35, 5.78, 41.37], [-3.28, 7.62, 41.15], [-6.45, 4.98, 41.13], [-5.24, 7.44, 40.63], [0.61, 2.06, 40.46], [-1.16, 1.32, 40.3], [0.06, 3.78, 39.79], [-0.29, 5.78, 39.77], [-3.05, 2.98, 39.55], [-2.97, 7.8, 39.32], [-4.31, 5.07, 39.23], [-1.88, 5.34, 38.94], [0.87, 1.55, 38.56], [-5.12, 8.72, 38.49], [-1.23, 3.18, 37.78], [0.39, 5.71, 37.72], [-4.47, 6.57, 37.34], [-2.04, 6.83, 37.06], [-3.38, 4.1, 36.96], [-6.13, 4.29, 36.73], [-6.06, 6.13, 36.51], [1.21, 3.49, 36.49], [-0.4, 1.31, 35.99], [0.66, 5.21, 35.82], [-1.11, 4.47, 35.66], [-2.72, 2.29, 35.15], [-3.07, 4.29, 35.14], [-3.0, 6.13, 34.91], [-5.75, 6.31, 34.69], [-4.25, 8.23, 34.54], [-4.67, 3.86, 34.3], [1.0, 4.72, 33.95], [-0.3, 2.62, 33.91], [-1.18, 6.33, 33.15], [-2.39, 4.2, 33.12], [-7.19, 5.12, 32.58], [-4.74, 5.31, 32.39], [-3.29, 7.24, 32.29], [1.59, 2.83, 32.17], [1.6, 4.67, 31.89], [-1.54, 1.99, 31.92], [-0.33, 4.49, 31.47], [-2.09, 3.7, 31.17], [-3.85, 3.0, 30.99], [-2.65, 5.39, 30.58], [-3.01, 7.39, 30.37], [-5.87, 4.6, 30.12], [1.8, 4.81, 29.98], [0.57, 2.11, 30.22], [-4.7, 6.94, 29.71], [-1.52, 3.13, 29.42], [-0.38, 5.8, 29.28]], "largest_force_eV_per_A": 0.035}, "notes_on_the_results": {"warnings": ["Alone, the slab of CaGeN₂ has states deep in its gap, as a face that isn't fully reconstructed does. Its bare levels, the dipole and the work may therefore be far from a real surface's, and so may the line-up where the crystals hardly bond.", "In the slab of La₄Ti₃O₁₂, the elements' potentials have shifted from the bulk's by amounts that differ by 0.29 eV, and their mean places its edges.", "The joined cell has rearranged, moving an atom of Ca in CaGeN₂ by 1.8 Å, and another search could end elsewhere."]}, "run_times": ["structure search with the learned potential PET-MAD and D3 (156 atoms): 469 s on 16 vCPUs (AMD EPYC).", "r²SCAN+rVV10 potentials and edges of a bulk crystal in our DFT code, 2 runs (8 to 19 atoms): 5 to 8 s each on 16 vCPUs (AMD EPYC).", "HSE06 band edges of a bulk crystal in our DFT code (8 atoms): 9 s on 16 vCPUs (Intel Xeon).", "HSE06 band edges of a bulk crystal in our DFT code (19 atoms): 15 s on 60 vCPUs (AMD EPYC).", "r²SCAN+rVV10 relaxation of a slab in our DFT code, 5 runs (76 to 156 atoms): 63 to 384 s each on 16 vCPUs (AMD EPYC, Intel Xeon).", "r²SCAN+rVV10 single point of a slab in our DFT code, 5 runs (76 to 156 atoms): 71 to 474 s each on 16 vCPUs (Intel Xeon)."]}